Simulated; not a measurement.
{"formula": "LaVGe", "space_group": "P4/nmm", "property": "orbital make-up of the electronic states", "method": {"name": "r²SCAN, with Löwdin's projections of the states", "program": "our DFT code", "known_error": "In our tests on 61 crystals, our DFT code and VASP agreed within 0.05 eV on a centre and 1 point on a share nine times in ten, but another choice of orbitals often changes a share by 10 to 60% of itself, and typically moves a centre by 0.1 eV, or by 0.3 for an early metal's d and 0.7 for a metal's p."}, "notes": ["Our DFT code projects the states on free atoms' orbitals, made orthogonal by Löwdin's method, and our own script averages over energy, so counts and shares are approximate.", "A shell's centre is the mean energy of the middle 80% of its filled states, over all its element's atoms, and its marks are the means around their 10% and 90% points. Its count includes its share of the bonds, so a formally empty shell has one too.", "Energies are from the Fermi level, and states are counted down to −12 eV, or −17 for La 5d, V 3d, Ge 4s and Ge 4p. A shell may have gaps between its marks, so its centre is a mean and needn't be a level. Weight in a distant band can pull a mark far out, and the centre too.", "Densities of states are of both spins, and are converged to about 5%, except beside narrow peaks and in dips. Those at the Fermi level are averaged over about 0.1 eV, so beside a steep edge they take in its tail.", "The rest of the states lies in shells that aren't named, such as most elements' outer s, or in no orbital, as between the atoms. Most metals' empty p shells aren't projected on, so their neighbours' counts and shares take in part of that weight.", "The d shell of La is wide enough to take in part of the neighbours' states, so its weight in the filled states and at the Fermi level can be too high.", "The f shell of La is empty in the free atom, so its count is mixed in from other states, and its weight in the filled states and at the Fermi level depends much on the projection.", "The remaining notes are on the crystal's structure and ground state.", "r²SCAN can give a metal moments that are too large, or that the real one lacks, and can choose the wrong order.", "r²SCAN's large moments on V made several metals' volumes over 5% too large in our tests."], "caution": "The crystal's structure or ground state is in some doubt; see the notes after the results.", "structure": {"origin_choice": 2, "cell": {"a": 4.048, "c": 8.278}, "sites": [["La", "2c", 0.25, 0.25, 0.3476], ["V", "2a", 0.75, 0.25, 0], ["Ge", "2c", 0.25, 0.25, 0.7968]], "relaxed_in": "r²SCAN", "starting_structure": "a guess, made by putting other elements into a structure that a learned potential had relaxed, and scaling its cell"}, "values": {"filled_shells": {"La 5d": {"electrons_per_atom": 2.2, "centre_eV": -1.72, "lower_mark_eV": -6.0, "upper_mark_eV": -0.3}, "La 4f": {"electrons_per_atom": 0.1, "centre_eV": -1.28, "lower_mark_eV": -3.9, "upper_mark_eV": -0.3}, "V 3d": {"electrons_per_atom": 3.8, "centre_eV": -1.33, "lower_mark_eV": -3.1, "upper_mark_eV": -0.4}, "Ge 4s": {"electrons_per_atom": 1.4, "centre_eV": -8.41, "lower_mark_eV": -9.0, "upper_mark_eV": -6.9}, "Ge 4p": {"electrons_per_atom": 3.1, "centre_eV": -2.3, "lower_mark_eV": -3.7, "upper_mark_eV": -0.8}}, "states_at_the_fermi_level_per_eV_per_atom": 0.66, "mean_states_per_eV_per_atom_in_ranges_from_the_fermi_level": {"−1.5 to 0 eV": 0.94, "−0.3 to 0 eV": 0.6, "0 to 0.3 eV": 0.63, "0 to 1.5 eV": 0.82}, "shares_at_the_fermi_level_percent": {"V 3d": 44, "La 5d": 36, "Ge 4p": 9, "La 4f": 3, "the rest": 8}, "states_at_the_fermi_level_per_eV_per_atom_of_its_element": {"La 5d": 0.7, "La 4f": 0.057, "V 3d": 0.86, "Ge 4s": 0.008, "Ge 4p": 0.19}}, "ground_state": {"method": "r²SCAN", "program": "our DFT code", "energy_above_hull_meV_per_atom": 141, "magnetic_order": "antiferromagnetic"}, "notes_on_the_results": {"notes": ["Within 1.5 eV of the Fermi level the density of states, per eV and atom and averaged over about 0.1 eV, is highest (1.73) at −0.75 eV. It stays above half of that from −1.08 to −0.38 eV. Within 1.5 eV of the Fermi level it is lowest (0.24) at −1.30 eV.", "The remaining notes are on the crystal's structure and ground state.", "In its magnetic order, a distortion strains the crystal by up to 1.0%, which is averaged out in the structure that is given."]}, "run_times": {"this_property": ["Our DFT code, r²SCAN single point with density of states (12 atoms, 243 k-points, 1,024-point k-mesh for the density of states, spin-polarised): 99 s on 16 vCPUs (AMD EPYC)."]}}